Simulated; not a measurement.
{"material": "Pnma TiSi(110) on C2/m Ga₄GeO₈(001)", "family": "metals on semiconductors and insulators", "design": {"substrate": "Ga4GeO8", "film": "TiSi", "fit": 1}, "method": "One abrupt interface between two stoichiometric slabs in vacuum, at 0 K, with the film strained to the substrate. Indices are on the axes of each space group's standard setting. Each crystal was relaxed beforehand in r²SCAN+rVV10 in VASP. The learned potential PET-MAD ranked its faces and endings, and with D3 chose the arrangement, and but for magnetic metals and some other magnets set the film's thinning and inner displacements and each slab's far face, which DFT holds as they are. r²SCAN+rVV10 in our DFT code (PAW, 480 eV, dipole correction) relaxed up to 6 Å on each side of the interface, and the same atoms of each slab alone, for up to three pairs of endings. The values are those of the pair with the highest work of separation less the cost of its two cuts, which is the potential's less what the bare slabs gain in DFT. Band edges are those of the unstrained bulk crystals in HSE06, plus any spin–orbit shift from r²SCAN in VASP, lined up by the atoms' potentials in each slab's middle, and followed to the interface along any field there.", "check_against_measurements": {"summary": "The barriers were compared with published measurements on 249 pairs, whatever face was measured and with a pair's two barriers related by its measured gap, and were 0.45 eV off for electrons and 0.53 for holes (root mean square), with the largest misses on wide gaps. Their differences between two substrates under one metal beat predicting none, though for electrons only narrowly without the gaps of over 5 eV, but those between two metals on one substrate didn't: they were 0.44 eV off against 0.38, though 70% of those measured at 0.2 eV or more had the right sign. The works were compared with those of 62 pairs, mostly from liquid drops on ceramics or glass and then raised by 28% (the median by which the solid metals' calculated surface energies exceed their liquids' measured surface tensions), and were 0.76 J/m² too high on average, most of all on nitrides, SiC and diamond, and their differences were worse than predicting none (1.04 against 0.54 J/m²). The dipole is unchecked. Where two metals' barriers were calculated to differ by 0.65 eV or more, the measured difference was typically a third of that, so a ranking of metals is the calculation's, and may not hold in real contacts. The 25 electron barriers that were calculated at 0.6 eV or less, with 1.5 eV or more for holes, were 0.5 eV too low on average. About a fifth of the library was added after this comparison: most of its magnets, ordered alloys and semimetals, every crystal of over 24 atoms, and those with Pr, Nd or a noble gas. Eleven electron barriers with those metals, seven of them Cr's, were then 0.77 eV off, or 0.43 without Cr on BN, which was 2.2 eV too low. Three more were stopped unfinished.", "properties": {"electron barrier": {"bar": "missed, with an error in a change of substrate of 0.63 eV, against a bar of 0.40 and 1.31 for predicting no change", "least_change_taken_as_resolved": "0.65 eV"}, "hole barrier": {"bar": "missed, with an error in a change of substrate of 0.80 eV, against a bar of 0.40 and 1.71 for predicting no change", "least_change_taken_as_resolved": "0.8 eV"}}, "failed": {"a barrier's change between two metals on one substrate": "an error of 0.44 eV, against a bar of 0.40 and 0.38 for predicting no change", "work of separation": "an error in a change of 1.04 J/m², against a bar of 0.45 and 0.54 for predicting no change"}}, "known_limit": "Against measurements of liquid metals on crystals with a gap, this method's works of separation did worse than predicting no change. They are those of ideal, clean faces, and can be many times the measured ones, above all on diamond, SiC and nitrides. Our DFT code often warns that a k-mesh, which is shifted off Γ, lacks the crystal's symmetry. For 107 bulk crystals with that warning, the HSE06 gaps were within 0.1 eV of VASP's. Its effect on the slabs is untested.", "warnings": ["Nothing tests how far the two crystals would react in time, or whether this interface could be grown. Other faces, endings or oxygen contents can give very different values."], "caution": "Some of these results are doubtful; see the notes after them.", "substrate": {"formula": "Ga4GeO8", "space_group": "C2/m", "lattice_lengths_A": [12.183, 3.007, 9.402], "face": "(001)", "cells_in_the_ending": 1, "outer_planes_before_relaxing": "O, Ga at 0.8 Å, GaO at 1.3 Å, O at 1.9 Å", "on_the_relaxed_bare_face": "each element's outermost atom lies at a depth of 0.0 Å for O, 0.9 Å for Ga and 3.5 Å for Ge", "hse06_gap_eV": 4.25, "r2scan_rvv10_gap_without_spin_orbit_coupling_eV": 3.02, "spin_orbit_coupling_included": true, "bare_ionisation_energy_eV": 9.16, "bare_electron_affinity_eV": 4.91}, "film": {"formula": "TiSi", "space_group": "Pnma", "lattice_lengths_A": [6.5, 3.627, 4.988], "face": "(110)", "cells_in_the_ending": 1, "outer_planes_before_relaxing": "Si, Ti at 0.4 Å, Ti at 0.9 Å, Si₂ at 1.4 Å (the cut goes through a plane of Si₂, and leaves it partly filled, with Si)", "on_the_relaxed_bare_face": "each element's outermost atom lies at a depth of 0.0 Å for Si and 0.6 Å for Ti", "note": "The lattice lengths are the unstrained crystal's, and the bare levels the strained film's.", "bare_work_function_eV": 4.38}, "fit": "2 cells of TiSi(110) on 4 of Ga₄GeO₈(001), with [1-10] along [1-30], in 73.3 Å² and 220 atoms; the film is strained by +2.6% and −3.9% in the plane and +0.6% along its normal", "values": {"electron_barrier_eV": 0.71, "hole_barrier_eV": 3.54, "work_of_separation_J_per_m2": 1.9, "shortest_distance_across_A": 1.69, "interface_dipole_eV": -1.24}, "standard_errors": {}, "definitions": {"electron_barrier_eV": "The substrate's conduction edge less the Fermi level.", "hole_barrier_eV": "The Fermi level less the substrate's valence edge.", "work_of_separation_J_per_m2": "The energy to part the interface into two relaxed slabs, with the film still strained.", "shortest_distance_across_A": "The shortest distance between an atom of the substrate and one of the film.", "interface_dipole_eV": "How far joining raises the film's levels against the substrate's, from where a common vacuum level puts them."}, "search": ["the learned potential PET-MAD, with D3's dispersion, relaxed 32 placings of 2 pairs of endings, and has a work of separation of 2.08 J/m² for this one", "Ga₄GeO₈ ends, before relaxing and in one cell of its face, in O, Ga at 0.8 Å, GaO at 1.3 Å, O at 1.9 Å", "TiSi ends, before relaxing and in one cell of its face, in Si, Ti at 0.4 Å, Ti at 0.9 Å, Si₂ at 1.4 Å (the cut goes through a plane of Si₂, and leaves it partly filled, with Si)"], "other_endings": ["in the same DFT with TiSi ending in Ti, Si₂ at 0.6 Å, Ti at 1.1 Å, Ti at 1.6 Å, which ranks 0.26 J/m² behind: electron barrier 0.18 eV, hole barrier 4.07 eV, dipole −1.01 eV and work of separation 1.59 J/m², with a bare work function of 4.08 eV for TiSi and Si–O nearest across (its joined cell's furthest atom, of O, moved 1.17 Å; less sure, for charge in r²SCAN's own bands and the start of a reaction or of mixing)"], "bonding": "shortest distance across 1.69 Å (Si–O, the film's atom first); contacts within 1.17 times their covalent radii and 0.7 Å of both atoms' shortest: Si–O 2.7 per nm² at 1.69–1.71 Å, Ti–O 5.5 per nm² at 1.83–2.06 Å, Si–Ga 1.4 per nm² at 2.35 Å, Ti–Ga 2.7 per nm² at 2.71–3.25 Å", "structure": {"cell_A": [[4.511, 6.091, 0.0], [-7.518, 6.091, 0.0], [0.0, 0.0, 50.4]], "symbols": "O Ga O Ga O O Ge O O Ga O Ga O O Ga O Ga O O Ge O O Ga O Ga O O Ga O Ga O O Ge O O Ga O Ga O O Ga O Ga O O Ge O O Ga O Ga O O Ga O Ga O O Ge O O Ga O Ga O O Ga O Ga O O Ge O O Ga O Ga O O Ga O Ga O O Ge O O Ga O Ga O O Ga O Ga O O Ge O O Ga O Ga O O Ga O Ga O O Ge O O Ga O Ga O O Ga O Ga O O Ge O O Ga O Ga O O Ga O Ga O O Ge O O Ga O Ga O O Ga O Ga O O Ge O O Ga O Ga O Si Ti Ti Si Si Ti Ti Si Si Ti Ti Si Si Ti Ti Si Si Ti Ti Si Si Ti Ti Si Si Ti Ti Si Si Ti Ti Si Si Ti Ti Si Si Ti Ti Si Si Ti Ti Si Si Ti Ti Si Si Ti Ti Si Si Ti Ti Si Si Ti Ti Si Si Ti Ti Si", "substrate_atoms": 156, "positions_from_the_learned_potential_A": [[-3.0, 7.39, 7.32], [-3.01, 8.87, 8.35], [-3.01, 10.8, 8.03], [-6.01, 5.84, 8.23], [-1.5, 8.74, 9.41], [-3.01, 6.48, 10.08], [-1.5, 7.49, 10.83], [-3.01, 8.53, 11.44], [-1.5, 6.68, 12.49], [-3.01, 9.44, 12.99], [-1.5, 10.46, 13.17], [-3.01, 6.26, 13.61], [-3.01, 8.18, 14.38], [-3.01, 12.14, 14.96], [-1.5, 7.96, 15.74], [-1.5, 9.86, 16.17], [-3.01, 10.87, 16.35], [-3.01, 7.54, 16.85], [-3.01, 11.74, 17.97], [-3.01, 6.77, 18.52], [-1.5, 7.89, 19.06], [-6.01, 6.0, 20.18], [-1.5, 8.76, 20.68], [-3.01, 9.78, 20.86], [-3.01, 11.67, 21.29], [-1.5, 7.5, 22.07], [-6.01, 5.36, 22.65], [-3.01, 7.28, 23.42], [-3.01, 9.18, 23.86], [-1.5, 10.19, 24.04], [-1.5, 6.77, 24.51], [-6.04, 4.97, 25.69], [-4.51, 6.06, 26.21], [-2.96, 7.18, 26.62], [-3.01, 11.63, 28.03], [-2.89, 8.47, 27.85], [-1.4, 9.47, 27.84], [-5.98, 5.02, 29.17], [-2.68, 8.01, 29.66], [0.0, 7.39, 7.32], [0.0, 8.87, 8.35], [-4.51, 4.7, 8.03], [-3.01, 5.84, 8.23], [-3.01, 2.65, 9.41], [-0.0, 6.48, 10.08], [1.5, 7.49, 10.83], [-0.0, 8.53, 11.44], [1.5, 6.68, 12.49], [0.0, 9.44, 12.99], [-3.01, 4.36, 13.17], [0.0, 6.26, 13.61], [0.0, 8.18, 14.38], [-4.51, 6.04, 14.96], [1.5, 7.96, 15.74], [-3.01, 3.77, 16.17], [-4.51, 4.78, 16.35], [-0.0, 7.54, 16.85], [-4.51, 5.65, 17.97], [0.0, 6.77, 18.52], [1.5, 7.89, 19.06], [-3.01, 6.0, 20.18], [-3.01, 2.67, 20.68], [-4.51, 3.68, 20.86], [-4.51, 5.58, 21.29], [1.5, 7.5, 22.07], [-3.01, 5.36, 22.65], [0.0, 7.28, 23.42], [0.0, 9.18, 23.86], [-3.01, 4.1, 24.04], [1.52, 6.84, 24.53], [-3.03, 4.9, 25.72], [-1.49, 6.05, 26.16], [0.01, 7.23, 26.61], [-4.45, 5.55, 28.04], [0.03, 8.39, 28.01], [-2.92, 3.12, 28.3], [-2.95, 4.92, 29.02], [-0.13, 7.36, 29.57], [-6.01, 7.39, 7.32], [1.5, 2.78, 8.35], [1.5, 4.7, 8.03], [3.01, 5.84, 8.23], [-4.51, 8.74, 9.41], [-6.01, 6.48, 10.08], [-4.51, 7.49, 10.83], [1.5, 2.44, 11.44], [-4.51, 6.68, 12.49], [1.5, 3.35, 12.99], [3.01, 4.36, 13.17], [-6.01, 6.26, 13.61], [1.5, 2.09, 14.38], [1.5, 6.04, 14.96], [-4.51, 7.96, 15.74], [-4.51, 9.86, 16.17], [1.5, 4.78, 16.35], [-6.01, 7.54, 16.85], [1.5, 5.65, 17.97], [-6.01, 6.77, 18.52], [-4.51, 7.89, 19.06], [3.01, 6.0, 20.18], [-4.51, 8.76, 20.68], [1.5, 3.68, 20.86], [1.5, 5.58, 21.29], [-4.51, 7.5, 22.07], [3.01, 5.36, 22.65], [-6.01, 7.28, 23.42], [1.5, 3.09, 23.86], [3.01, 4.1, 24.04], [-4.51, 6.82, 24.54], [3.02, 4.97, 25.72], [-0.0, 0.05, 26.2], [-6.02, 7.2, 26.7], [1.41, 5.46, 27.96], [-5.98, 8.12, 28.27], [-4.54, 9.19, 27.87], [2.97, 4.79, 28.68], [-5.92, 7.04, 29.75], [-1.5, 1.3, 7.32], [-1.5, 2.78, 8.35], [-1.5, 4.7, 8.03], [0.0, 5.84, 8.23], [0.0, 2.65, 9.41], [3.01, 6.48, 10.08], [-0.0, 1.4, 10.83], [-1.5, 2.44, 11.44], [0.0, 0.59, 12.49], [-1.5, 3.35, 12.99], [0.0, 4.36, 13.17], [3.01, 6.26, 13.61], [-1.5, 2.09, 14.38], [-1.5, 6.04, 14.96], [-0.0, 1.87, 15.74], [-0.0, 3.77, 16.17], [-1.5, 4.78, 16.35], [-1.5, 1.45, 16.85], [-1.5, 5.65, 17.97], [3.01, 6.77, 18.52], [0.0, 1.8, 19.06], [0.0, 6.0, 20.18], [0.0, 2.67, 20.68], [-1.5, 3.68, 20.86], [-1.5, 5.58, 21.29], [0.0, 1.41, 22.07], [0.0, 5.36, 22.65], [3.01, 7.28, 23.42], [-1.5, 3.09, 23.86], [-0.0, 4.1, 24.04], [-0.02, 0.79, 24.56], [0.02, 4.92, 25.7], [1.49, 6.13, 26.19], [2.98, 7.21, 26.84], [-1.48, 5.44, 27.89], [-1.54, 1.94, 28.53], [-0.02, 2.97, 28.48], [-0.1, 4.8, 29.0], [2.69, 7.2, 30.18], [-1.91, 2.77, 43.08], [-4.24, 3.77, 42.44], [0.32, 3.72, 41.94], [-2.01, 4.73, 41.83], [1.75, 5.78, 41.58], [-0.59, 6.64, 40.88], [-2.35, 2.14, 40.55], [-0.16, 9.05, 40.1], [-0.87, 4.12, 39.79], [-3.28, 5.04, 39.41], [1.32, 5.16, 38.97], [-1.14, 6.09, 38.5], [2.7, 7.21, 38.25], [0.39, 8.04, 37.8], [-1.33, 3.51, 37.38], [-3.64, 4.36, 36.94], [0.19, 5.5, 36.66], [-2.23, 6.44, 36.24], [2.34, 6.54, 35.78], [-0.09, 7.47, 35.34], [-0.79, 2.5, 35.04], [-3.1, 3.34, 34.62], [-0.27, 4.94, 34.19], [-2.59, 5.76, 33.81], [1.24, 6.95, 33.46], [-1.2, 7.82, 33.03], [-1.15, 1.79, 32.42], [0.99, 8.93, 32.07], [0.28, 3.84, 31.79], [-2.01, 4.84, 31.53], [1.12, 6.44, 30.96], [-1.5, 7.13, 30.53], [-5.67, 5.82, 43.08], [-0.48, 0.73, 42.44], [-3.44, 6.76, 41.94], [-5.77, 7.78, 41.83], [-2.01, 8.83, 41.58], [-4.35, 9.68, 40.88], [-6.11, 5.19, 40.55], [3.6, 6.01, 40.1], [-4.62, 7.17, 39.79], [0.48, 1.99, 39.41], [-2.44, 8.2, 38.97], [-4.9, 9.13, 38.5], [-1.06, 10.25, 38.25], [-3.36, 11.08, 37.8], [-5.09, 6.56, 37.38], [0.12, 1.31, 36.94], [-3.57, 8.54, 36.66], [1.53, 3.39, 36.24], [-1.41, 9.57, 35.81], [-3.84, 10.53, 35.4], [-4.55, 5.55, 35.1], [-6.86, 6.37, 34.65], [-4.07, 7.98, 34.26], [1.13, 2.71, 33.76], [-2.52, 9.94, 33.56], [2.56, 4.8, 33.19], [-4.91, 4.87, 32.65], [-2.8, 11.82, 32.12], [-3.52, 6.88, 31.99], [-5.8, 7.72, 31.46], [-2.89, 9.28, 31.17], [2.38, 4.11, 30.84]], "relaxed_positions_A": [[-3.0, 7.39, 7.32], [-3.01, 8.87, 8.35], [-3.01, 10.8, 8.03], [-6.01, 5.84, 8.23], [-1.5, 8.74, 9.41], [-3.01, 6.48, 10.08], [-1.5, 7.49, 10.83], [-3.01, 8.53, 11.44], [-1.5, 6.68, 12.49], [-3.01, 9.44, 12.99], [-1.5, 10.46, 13.17], [-3.01, 6.26, 13.61], [-3.01, 8.18, 14.38], [-3.01, 12.14, 14.96], [-1.5, 7.96, 15.74], [-1.5, 9.86, 16.17], [-3.01, 10.87, 16.35], [-3.01, 7.54, 16.85], [-3.01, 11.74, 17.97], [-3.01, 6.77, 18.52], [-1.5, 7.89, 19.06], [-6.01, 6.0, 20.18], [-1.5, 8.76, 20.68], [-3.01, 9.78, 20.86], [-3.01, 11.67, 21.29], [-1.5, 7.5, 22.07], [-6.01, 5.36, 22.65], [-3.01, 7.28, 23.42], [-3.01, 9.18, 23.86], [-1.5, 10.19, 24.04], [-1.5, 6.8, 24.5], [-6.03, 4.99, 25.66], [-4.51, 6.08, 26.22], [-2.97, 7.19, 26.63], [-3.01, 11.65, 27.97], [-2.88, 8.48, 27.89], [-1.39, 9.46, 27.77], [-6.02, 5.02, 29.14], [-2.56, 8.06, 29.7], [0.0, 7.39, 7.32], [0.0, 8.87, 8.35], [-4.51, 4.7, 8.03], [-3.01, 5.84, 8.23], [-3.01, 2.65, 9.41], [-0.0, 6.48, 10.08], [1.5, 7.49, 10.83], [-0.0, 8.53, 11.44], [1.5, 6.68, 12.49], [0.0, 9.44, 12.99], [-3.01, 4.36, 13.17], [0.0, 6.26, 13.61], [0.0, 8.18, 14.38], [-4.51, 6.04, 14.96], [1.5, 7.96, 15.74], [-3.01, 3.77, 16.17], [-4.51, 4.78, 16.35], [0.0, 7.54, 16.85], [-4.51, 5.65, 17.97], [0.0, 6.77, 18.52], [1.5, 7.89, 19.06], [-3.01, 6.0, 20.18], [-3.01, 2.67, 20.68], [-4.51, 3.68, 20.86], [-4.51, 5.58, 21.29], [1.5, 7.5, 22.07], [-3.01, 5.36, 22.65], [0.0, 7.28, 23.42], [0.0, 9.18, 23.86], [-3.01, 4.1, 24.04], [1.51, 6.83, 24.51], [-3.03, 4.93, 25.69], [-1.49, 6.07, 26.17], [0.02, 7.21, 26.61], [-4.46, 5.56, 28.04], [0.02, 8.38, 28.01], [-2.93, 3.16, 28.23], [-2.96, 4.93, 29.04], [-0.11, 7.32, 29.57], [-6.01, 7.39, 7.32], [1.5, 2.78, 8.35], [1.5, 4.7, 8.03], [3.01, 5.84, 8.23], [-4.51, 8.74, 9.41], [-6.01, 6.48, 10.08], [-4.51, 7.49, 10.83], [1.5, 2.44, 11.44], [-4.51, 6.68, 12.49], [1.5, 3.35, 12.99], [3.01, 4.36, 13.17], [-6.01, 6.26, 13.61], [1.5, 2.09, 14.38], [1.5, 6.04, 14.96], [-4.51, 7.96, 15.74], [-4.51, 9.86, 16.17], [1.5, 4.78, 16.35], [-6.01, 7.54, 16.85], [1.5, 5.65, 17.97], [-6.01, 6.77, 18.52], [-4.51, 7.89, 19.06], [3.01, 6.0, 20.18], [-4.51, 8.76, 20.68], [1.5, 3.68, 20.86], [1.5, 5.58, 21.29], [-4.51, 7.5, 22.07], [3.01, 5.36, 22.65], [-6.01, 7.28, 23.42], [1.5, 3.09, 23.86], [3.01, 4.1, 24.04], [-4.51, 6.83, 24.53], [3.02, 4.98, 25.68], [0.0, 0.05, 26.19], [-6.01, 7.22, 26.68], [1.42, 5.41, 27.91], [-5.96, 8.14, 28.26], [-4.52, 9.22, 27.93], [2.99, 4.86, 28.76], [-5.9, 7.1, 29.76], [-1.5, 1.3, 7.32], [-1.5, 2.78, 8.35], [-1.5, 4.7, 8.03], [0.0, 5.84, 8.23], [0.0, 2.65, 9.41], [3.01, 6.48, 10.08], [-0.0, 1.4, 10.83], [-1.5, 2.44, 11.44], [0.0, 0.59, 12.49], [-1.5, 3.35, 12.99], [0.0, 4.36, 13.17], [3.01, 6.26, 13.61], [-1.5, 2.09, 14.38], [-1.5, 6.04, 14.96], [0.0, 1.87, 15.74], [0.0, 3.77, 16.17], [-1.5, 4.78, 16.35], [-1.5, 1.45, 16.85], [-1.5, 5.65, 17.97], [3.01, 6.77, 18.52], [0.0, 1.8, 19.06], [0.0, 6.0, 20.18], [0.0, 2.67, 20.68], [-1.5, 3.68, 20.86], [-1.5, 5.58, 21.29], [0.0, 1.41, 22.07], [0.0, 5.36, 22.65], [3.01, 7.28, 23.42], [-1.5, 3.09, 23.86], [0.0, 4.1, 24.04], [-0.01, 0.79, 24.53], [0.01, 4.93, 25.68], [1.5, 6.11, 26.18], [2.97, 7.22, 26.74], [-1.49, 5.45, 27.89], [-1.53, 2.01, 28.38], [-0.0, 3.0, 28.43], [-0.08, 4.83, 28.98], [2.67, 7.1, 29.9], [-1.95, 2.81, 43.18], [-4.27, 3.81, 42.55], [0.28, 3.75, 42.05], [-2.05, 4.77, 41.93], [1.71, 5.82, 41.68], [-0.63, 6.67, 40.98], [-2.38, 2.18, 40.66], [-0.19, 9.09, 40.21], [-0.9, 4.15, 39.9], [-3.31, 5.07, 39.52], [1.28, 5.19, 39.07], [-1.17, 6.12, 38.6], [2.66, 7.24, 38.36], [0.36, 8.07, 37.9], [-1.37, 3.54, 37.49], [-3.68, 4.39, 37.04], [0.15, 5.53, 36.77], [-2.27, 6.47, 36.34], [2.31, 6.6, 35.86], [-0.12, 7.51, 35.42], [-0.79, 2.58, 35.17], [-3.13, 3.38, 34.7], [-0.26, 5.01, 34.24], [-2.61, 5.81, 33.87], [1.22, 7.02, 33.52], [-1.23, 7.88, 33.09], [-1.12, 1.92, 32.68], [0.94, 8.96, 32.11], [0.3, 3.91, 31.83], [-2.03, 4.86, 31.58], [1.25, 6.55, 30.92], [-1.46, 7.14, 30.59], [-5.71, 5.85, 43.18], [-0.52, 0.76, 42.55], [-3.48, 6.8, 42.05], [-5.81, 7.81, 41.93], [-2.05, 8.86, 41.68], [-4.39, 9.72, 40.98], [-6.14, 5.22, 40.66], [3.57, 6.04, 40.21], [-4.66, 7.2, 39.9], [0.44, 2.03, 39.52], [-2.48, 8.24, 39.07], [-4.93, 9.16, 38.6], [-1.1, 10.29, 38.36], [-3.4, 11.12, 37.9], [-5.13, 6.59, 37.49], [0.08, 1.35, 37.04], [-3.61, 8.58, 36.77], [1.49, 3.42, 36.34], [-1.44, 9.63, 35.9], [-3.87, 10.57, 35.49], [-4.56, 5.6, 35.19], [-6.88, 6.43, 34.75], [-4.06, 8.04, 34.35], [1.14, 2.76, 33.83], [-2.54, 10.03, 33.63], [2.54, 4.88, 33.28], [-4.93, 4.95, 32.72], [-2.84, 11.93, 32.2], [-3.51, 6.96, 32.04], [-5.8, 7.77, 31.48], [-2.77, 9.39, 31.2], [2.42, 4.14, 30.92]], "largest_force_eV_per_A": 0.046}, "notes_on_the_results": {"warnings": ["The joined cell has rearranged, moving an atom of O in Ga₄GeO₈ by 1.3 Å, and another search could end elsewhere.", "The crystals have begun to react or mix, and the values include that. These atoms have lost at least half of their shortest bonds to their own crystal, and are bonded to the other: 2 O of Ga₄GeO₈ (from Ga to Si) and 1 O of Ga₄GeO₈ (from Ga to Ti)."]}, "run_times": ["structure search with the learned potential PET-MAD and D3 (220 atoms): 905 s on 16 vCPUs (AMD EPYC).", "r²SCAN+rVV10 potentials and edges of a bulk crystal in our DFT code (13 atoms): 10 s on 16 vCPUs (Intel Xeon).", "HSE06 band edges of a bulk crystal in our DFT code (13 atoms): 13 s on 16 vCPUs (Intel Xeon).", "r²SCAN+rVV10 relaxation of a slab in our DFT code, 5 runs (64 to 220 atoms): 44 to 554 s each on 16 vCPUs (AMD EPYC, Intel Xeon).", "r²SCAN+rVV10 single point of a slab in our DFT code, 2 runs (220 atoms): 388 to 406 s each on 60 vCPUs (Intel Xeon).", "r²SCAN+rVV10 single point of a slab in our DFT code, 3 runs (64 to 156 atoms): 25 to 178 s each on 16 vCPUs (AMD EPYC)."]}